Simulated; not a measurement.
{"property": "segregation of a dopant, solute or vacancy to a planar fault", "host": "SiC", "host_structure": "6H", "fault": "single Shockley stacking fault (4,2) on (0 0 0 1)", "guest": "interstitial He, neutral", "series": ["Interstitials at the single Shockley stacking fault (4,2) on (0 0 0 1) in 6H-SiC"], "definition": "A segregation energy is that of the cell with the guest at a site, less that with it at the reference, 15.0 Å from the fault's middle. A negative one means that the fault binds the guest. The fault's numbers are Zhdanov's, counted towards the Si face. The record is for this charge alone, which needn't be the stable one.", "method": "r²SCAN, with plane waves and PAW, in a fixed periodic cell of 288 sites, in which the faults lie 30 Å apart and the guest 10.7 Å from its images. The learned potential PET-MAD, which knows no charge, relaxed 37 starts, in the empty spheres and bonds near the fault and far from it. r²SCAN relaxed every atom from 9 starts, among them the potential's lowest forms, shaken and without symmetry. The plane waves faded out smoothly about a cutoff of 390 eV, with Gaussian smearing of 0.01 eV, and energies are taken to zero width. The k-mesh was 2×2×1, shifted off Γ. The DFT code's search for lower electronic states ran on each final structure, and included magnetic ones. HSE06 and PBEsol repeated the main sites as single points on r²SCAN's structures, at 390 and 390 eV. The structures were scaled by 1.000 for PBEsol, which brings the pure host to that functional's own volume. There is no spin–orbit coupling, and no vibration or temperature. Neighbours are listed out to 2.30 Å, or to 1.22 times the nearest one's distance if that is more.", "known_errors": "No segregation energy has been checked against a measurement. Wider or longer cells moved ten guests' energies by 0.003 eV (3%) on average, and at most by 0.019. A search with about three times the starts, and harder shakes, changed one of 32 cases drawn at random by over 0.01 eV: an interstitial H, by 0.08. None of those guests had a lone pair.", "segregation_energy_on_the_lowest_site_found_near_the_fault's_middle_eV": {"r2SCAN": 0.0, "HSE06": 0.0, "PBEsol": 0.0}, "agreement": "Every method is within 0.01 of zero.", "sites": [{"height_ang": 0.31, "segregation_energy_eV": {"r2SCAN": 1.092}, "r2SCAN": {"neighbours_ang": "4 C at 1.936, 6 Si at 2.211", "bader_charge_e": -0.11, "gap_on_a_mesh_that_misses_the_band_edges_eV": 2.54}}, {"height_ang": -0.32, "segregation_energy_eV": {"r2SCAN": 0.576, "HSE06": 0.564, "PBEsol": 0.543}, "r2SCAN": {"neighbours_ang": "4 Si at 1.945, 6 C at 2.195", "bader_charge_e": -0.12, "gap_on_a_mesh_that_misses_the_band_edges_eV": 2.53}}, {"height_ang": 2.4, "segregation_energy_eV": {"r2SCAN": 0.0, "HSE06": 0.0, "PBEsol": 0.0}, "r2SCAN": {"neighbours_ang": "3 Si at 2.011, 3 C at 2.098, 3 C at 2.313", "bader_charge_e": -0.1, "gap_on_a_mesh_that_misses_the_band_edges_eV": 2.54}}, {"height_ang": 12.27, "segregation_energy_eV": {"r2SCAN": 0.583}, "r2SCAN": {"neighbours_ang": "4 Si at 1.944, 6 C at 2.195", "bader_charge_e": -0.12, "gap_on_a_mesh_that_misses_the_band_edges_eV": 2.54}}, {"height_ang": 15.0, "role": "the reference", "stands_at_eV": 0.0, "r2SCAN": {"neighbours_ang": "3 Si at 2.011, 3 C at 2.097, 3 C at 2.313", "bader_charge_e": -0.1, "gap_on_a_mesh_that_misses_the_band_edges_eV": 2.54}}], "relaxation_volume_at_the_reference_from_the_cell's_pressure_r2SCAN_ang3": 3.5, "clean_fault_r2SCAN": {"energy_mJ_per_m2": 2.3, "expansion_along_the_normal_ang": 0.0, "volume_for_each_site_ang3": 10.33}, "perfect_crystal_r2SCAN": {"space_group": "P6_3mc (186)", "unstrained_cell_to_which_the_indices_refer": {"a_ang": 3.079, "b_ang": 3.079, "c_ang": 15.107, "alpha": 90.0, "beta": 90.0, "gamma": 120.0}, "bulk_modulus_at_fixed_shape_and_sites_GPa": 227, "unstrained_gap_eV": 2.4}, "structures_r2SCAN": {"about": "The atoms are those nearest the guest, in Å from it, with z along the fault's normal.", "cell_ang": [[9.236, -5.332, 0.0], [0.0, 10.664, 0.0], [-1.539, -0.889, 30.214]], "at_a_height_of_2.4_ang": ["He 0.000 0.000 0.000", "Si 1.578 -0.911 -0.852", "Si -1.578 -0.911 -0.853", "Si 0.000 1.821 -0.853", "C 0.000 1.806 1.065", "C 1.565 -0.904 1.065", "C -1.565 -0.904 1.065", "C 0.000 -1.784 -1.471", "C 1.545 0.892 -1.471", "C -1.545 0.892 -1.472", "Si 0.000 -1.790 1.689", "Si 1.550 0.895 1.689", "Si -1.550 0.894 1.689"], "at_the_reference": ["He 0.000 0.000 0.000", "Si 0.000 1.822 -0.853", "Si 1.578 -0.911 -0.853", "Si -1.578 -0.911 -0.853", "C -1.565 -0.903 1.065", "C 0.000 1.807 1.065", "C 1.565 -0.904 1.065", "C 1.545 0.892 -1.472", "C 0.000 -1.784 -1.472", "C -1.545 0.892 -1.472", "Si 1.550 0.895 1.689", "Si 0.000 -1.790 1.689", "Si -1.550 0.895 1.689"]}, "run_times": ["r²SCAN relaxation of the perfect crystal, in the DFT code (12 atoms): 18 s on 8 vCPUs (AMD EPYC).", "r²SCAN relaxation of a fault, with single points of it and of the perfect crystal, in the DFT code (24 atoms): 81 s on 16 vCPUs (Intel Xeon 6975P-C).", "a search of a guest's sites and forms on the learned potential PET-MAD (288 atoms): 391 s on 16 vCPUs (AMD EPYC).", "r²SCAN runs of the wide cell without a guest, in the DFT code, 2 runs (288 atoms): 27 to 174 s each on 16 vCPUs (AMD EPYC 9755).", "r²SCAN relaxation and single point of a guest at one site, in the DFT code, 9 runs (289 atoms): 212 to 571 s each on 16 vCPUs (AMD EPYC, Intel Xeon).", "HSE06 single points on r²SCAN's structures, in the DFT code (289 atoms): 1,195 s on 32 vCPUs (AMD EPYC 9755).", "PBEsol search for the perfect crystal's volume, in the DFT code (12 atoms): 4 s on 8 vCPUs (AMD EPYC).", "PBEsol single points on r²SCAN's structures, in the DFT code, 3 runs (289 atoms): 115 to 186 s each on 16 vCPUs (AMD EPYC 9755, Intel Xeon 6975P-C)."]}